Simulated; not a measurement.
{"material": "Fm-3m TaN(100) on I4/mmm SnF₄(001)", "family": "metals on semiconductors and insulators", "design": {"substrate": "SnF4", "film": "TaN Fm-3m", "fit": 1}, "method": "One abrupt interface between two stoichiometric slabs in vacuum, at 0 K, with the film strained to the substrate. Indices are on the axes of each space group's standard setting. Each crystal was relaxed beforehand in r²SCAN+rVV10 in VASP. The learned potential PET-MAD ranked its faces and endings, and with D3 chose the arrangement, and but for magnetic metals and some other magnets set the film's thinning and inner displacements and each slab's far face, which DFT holds as they are. r²SCAN+rVV10 in our DFT code (PAW, 480 eV, dipole correction) relaxed up to 6 Å on each side of the interface, and the same atoms of each slab alone, for up to three pairs of endings. The values are those of the pair with the highest work of separation less the cost of its two cuts, which is the potential's less what the bare slabs gain in DFT. Band edges are those of the unstrained bulk crystals in HSE06, plus any spin–orbit shift from r²SCAN in VASP, lined up by the atoms' potentials in each slab's middle, and followed to the interface along any field there.", "check_against_measurements": {"summary": "The barriers were compared with published measurements on 249 pairs, whatever face was measured and with a pair's two barriers related by its measured gap, and were 0.45 eV off for electrons and 0.53 for holes (root mean square), with the largest misses on wide gaps. Their differences between two substrates under one metal beat predicting none, though for electrons only narrowly without the gaps of over 5 eV, but those between two metals on one substrate didn't: they were 0.44 eV off against 0.38, though 70% of those measured at 0.2 eV or more had the right sign. The works were compared with those of 62 pairs, mostly from liquid drops on ceramics or glass and then raised by 28% (the median by which the solid metals' calculated surface energies exceed their liquids' measured surface tensions), and were 0.76 J/m² too high on average, most of all on nitrides, SiC and diamond, and their differences were worse than predicting none (1.04 against 0.54 J/m²). The dipole is unchecked. Where two metals' barriers were calculated to differ by 0.65 eV or more, the measured difference was typically a third of that, so a ranking of metals is the calculation's, and may not hold in real contacts. The 25 electron barriers that were calculated at 0.6 eV or less, with 1.5 eV or more for holes, were 0.5 eV too low on average. About a fifth of the library was added after this comparison: most of its magnets, ordered alloys and semimetals, every crystal of over 24 atoms, and those with Pr, Nd or a noble gas. Eleven electron barriers with those metals, seven of them Cr's, were then 0.77 eV off, or 0.43 without Cr on BN, which was 2.2 eV too low. Three more were stopped unfinished.", "properties": {"electron barrier": {"bar": "missed, with an error in a change of substrate of 0.63 eV, against a bar of 0.40 and 1.31 for predicting no change", "least_change_taken_as_resolved": "0.65 eV"}, "hole barrier": {"bar": "missed, with an error in a change of substrate of 0.80 eV, against a bar of 0.40 and 1.71 for predicting no change", "least_change_taken_as_resolved": "0.8 eV"}}, "failed": {"a barrier's change between two metals on one substrate": "an error of 0.44 eV, against a bar of 0.40 and 0.38 for predicting no change", "work of separation": "an error in a change of 1.04 J/m², against a bar of 0.45 and 0.54 for predicting no change"}}, "known_limit": "Against measurements of liquid metals on crystals with a gap, this method's works of separation did worse than predicting no change. They are those of ideal, clean faces, and can be many times the measured ones, above all on diamond, SiC and nitrides. Our DFT code often warns that a k-mesh, which is shifted off Γ, lacks the crystal's symmetry. For 107 bulk crystals with that warning, the HSE06 gaps were within 0.1 eV of VASP's. Its effect on the slabs is untested.", "warnings": ["Nothing tests how far the two crystals would react in time, or whether this interface could be grown. Other faces, endings or oxygen contents can give very different values."], "caution": "Some of these results are doubtful; see the notes after them.", "substrate": {"formula": "SnF4", "space_group": "I4/mmm", "lattice_lengths_A": [4.065, 4.065, 7.606], "face": "(001)", "cells_in_the_ending": 1, "outer_planes_before_relaxing": "F, SnF₂ at 1.9 Å", "on_the_relaxed_bare_face": "each element's outermost atom lies at a depth of 0.0 Å for F and 1.9 Å for Sn", "hse06_gap_eV": 5.54, "r2scan_rvv10_gap_without_spin_orbit_coupling_eV": 4.07, "spin_orbit_coupling_included": true, "bare_ionisation_energy_eV": 12.5, "bare_electron_affinity_eV": 6.96}, "film": {"formula": "TaN", "space_group": "Fm-3m", "lattice_lengths_A": [4.389, 4.389, 4.389], "face": "(100)", "cells_in_the_ending": 1, "outer_planes_before_relaxing": "TaN, TaN at 2.2 Å", "on_the_relaxed_bare_face": "each element's outermost atom lies at a depth of 0.0 Å for N and 0.4 Å for Ta", "note": "The lattice lengths are the unstrained crystal's, and the bare levels the strained film's.", "bare_work_function_eV": 3.17}, "fit": "9 cells of TaN(100) on 5 of SnF₄(001), with [01-1] along [120], in 82.6 Å² and 233 atoms; the film is strained by −2.4% and −2.4% in the plane and +1.4% along its normal", "values": {"electron_barrier_eV": -0.03, "hole_barrier_eV": 5.58, "work_of_separation_J_per_m2": 2.12, "shortest_distance_across_A": 1.92, "interface_dipole_eV": -3.75}, "standard_errors": {"electron_barrier_eV": 0.2, "hole_barrier_eV": 0.2, "interface_dipole_eV": 0.2}, "definitions": {"electron_barrier_eV": "The substrate's conduction edge less the Fermi level.", "hole_barrier_eV": "The Fermi level less the substrate's valence edge.", "work_of_separation_J_per_m2": "The energy to part the interface into two relaxed slabs, with the film still strained.", "shortest_distance_across_A": "The shortest distance between an atom of the substrate and one of the film.", "interface_dipole_eV": "How far joining raises the film's levels against the substrate's, from where a common vacuum level puts them.", "standard_errors": "Rough allowances for tied endings, a field in a slab, charge in r²SCAN's bands or a semimetal's gap on the k-mesh. They aren't statistical, and leave out the method's own error."}, "search": ["the learned potential PET-MAD, with D3's dispersion, relaxed 32 placings, and has a work of separation of 1.86 J/m² for this one", "SnF₄ ends, before relaxing and in one cell of its face, in F, SnF₂ at 1.9 Å", "TaN ends, before relaxing and in one cell of its face, in TaN, TaN at 2.2 Å"], "other_endings": [], "bonding": "shortest distance across 1.92 Å (Ta–F, the film's atom first); contacts within 1.17 times their covalent radii and 0.7 Å of both atoms' shortest: Ta–F 8.5 per nm² at 1.92–2.23 Å", "structure": {"cell_A": [[4.065, 8.129, 0.0], [-8.129, 4.065, 0.0], [0.0, 0.0, 46.08]], "symbols": "F Sn F F F F Sn F F F F Sn F F F F Sn F F F F Sn F F F F Sn F F F F Sn F F F F Sn F F F F Sn F F F F Sn F F F F Sn F F F F Sn F F F F Sn F F F F Sn F F F F Sn F F F F Sn F F F F Sn F F F F Sn F F F F Sn F F F F Sn F F F F Sn F F F F Sn F F F F Sn F F F F Sn F F F F Sn F F F Ta N Ta N Ta N Ta N Ta N Ta N Ta N Ta N Ta N Ta N Ta N Ta N Ta N Ta N Ta N Ta N Ta N Ta N Ta N Ta N Ta N Ta N Ta N Ta N Ta N Ta N Ta N Ta N Ta N Ta N Ta N Ta N Ta N Ta N Ta N Ta N Ta N Ta N Ta N Ta N Ta N Ta N Ta N Ta N Ta N Ta N Ta N Ta N Ta N Ta N Ta N Ta N Ta N Ta N", "substrate_atoms": 125, "positions_from_the_learned_potential_A": [[-4.08, 4.07, 6.58], [-4.07, 4.06, 8.46], [-4.07, 6.09, 8.45], [-2.04, 4.06, 8.45], [-0.0, 8.13, 10.35], [-2.03, 6.1, 10.48], [-2.03, 6.1, 12.38], [-2.03, 4.06, 12.38], [-4.06, 6.1, 12.38], [-2.03, 6.1, 14.28], [-4.06, 4.06, 14.28], [-4.06, 4.06, 16.18], [-4.06, 6.1, 16.18], [-2.03, 4.06, 16.18], [-0.0, 8.13, 18.08], [-2.03, 6.1, 18.08], [-2.03, 6.1, 19.98], [-2.03, 4.06, 19.98], [-4.06, 6.1, 19.98], [-2.03, 6.23, 21.92], [-4.02, 4.23, 21.78], [-4.83, 4.4, 23.54], [-4.22, 6.57, 24.14], [-2.51, 3.81, 23.92], [-2.17, 7.5, 26.04], [-4.08, 8.13, 6.58], [-4.07, 8.13, 8.46], [-4.07, 10.16, 8.45], [-2.04, 8.13, 8.45], [-4.07, 4.07, 10.35], [-2.03, 10.16, 10.48], [-2.03, 10.16, 12.38], [-2.03, 8.13, 12.38], [-4.06, 10.16, 12.38], [-2.03, 10.16, 14.28], [-4.06, 8.13, 14.28], [-4.06, 8.13, 16.18], [-4.06, 10.16, 16.18], [-2.03, 8.13, 16.18], [-4.06, 4.06, 18.08], [-2.03, 10.16, 18.08], [-2.03, 10.16, 19.98], [-2.03, 8.13, 19.98], [-4.06, 10.16, 19.98], [-1.96, 10.13, 21.91], [-4.37, 8.3, 22.12], [-4.72, 8.48, 23.99], [2.44, 6.21, 24.48], [-3.14, 9.52, 24.31], [-3.52, 4.76, 26.08], [4.05, 8.13, 6.58], [4.06, 8.13, 8.46], [-0.0, 2.03, 8.45], [-6.1, 4.06, 8.45], [-4.07, 8.13, 10.35], [-6.1, 6.1, 10.48], [-6.1, 6.1, 12.38], [-6.1, 4.06, 12.38], [-0.0, 2.03, 12.38], [-6.1, 6.1, 14.28], [-8.13, 4.06, 14.28], [0.0, 0.0, 16.18], [-0.0, 2.03, 16.18], [-6.1, 4.06, 16.18], [-4.06, 8.13, 18.08], [-6.1, 6.1, 18.08], [-6.1, 6.1, 19.98], [-6.1, 4.06, 19.98], [-0.0, 2.03, 19.98], [-6.12, 6.01, 21.92], [-3.89, 11.83, 22.91], [3.07, 8.13, 24.36], [-0.33, 1.91, 24.17], [-3.71, 11.78, 25.87], [-4.88, 8.49, 26.04], [-0.01, 4.07, 6.58], [-0.0, 4.06, 8.46], [-0.0, 6.09, 8.45], [2.03, 4.06, 8.45], [-0.0, 0.0, 10.35], [2.03, 6.1, 10.48], [2.03, 6.1, 12.38], [2.03, 4.06, 12.38], [-0.0, 6.1, 12.38], [2.03, 6.1, 14.28], [0.0, 4.06, 14.28], [-0.0, 4.06, 16.18], [-0.0, 6.1, 16.18], [2.03, 4.06, 16.18], [4.06, 8.13, 18.08], [2.03, 6.1, 18.08], [2.03, 6.1, 19.98], [2.03, 4.06, 19.98], [-0.0, 6.1, 19.98], [2.0, 6.13, 21.9], [-0.14, 4.04, 22.08], [-0.58, 3.93, 23.92], [-0.38, 5.83, 24.33], [1.49, 3.77, 24.19], [2.07, 8.8, 26.02], [-0.01, 8.13, 6.58], [-0.0, 8.13, 8.46], [-0.0, 10.16, 8.45], [2.03, 8.13, 8.45], [-0.0, 4.07, 10.35], [-2.03, 2.03, 10.48], [-2.03, 2.03, 12.38], [2.03, 8.13, 12.38], [-4.06, 2.03, 12.38], [-2.03, 2.03, 14.28], [0.0, 8.13, 14.28], [-0.0, 8.13, 16.18], [-4.06, 2.03, 16.18], [2.03, 8.13, 16.18], [-0.0, 4.06, 18.08], [-2.03, 2.03, 18.08], [-2.03, 2.03, 19.98], [2.03, 8.13, 19.98], [-4.06, 2.03, 19.98], [-1.94, 2.0, 21.88], [-0.03, 8.06, 21.56], [-0.96, 8.03, 23.28], [-0.75, 10.21, 25.98], [1.28, 8.48, 23.72], [-0.69, 3.65, 25.97], [-4.16, 6.83, 39.12], [-6.2, 6.15, 39.5], [-6.18, 6.16, 37.18], [-4.15, 6.84, 36.9], [-4.16, 6.84, 34.63], [-6.2, 6.16, 34.93], [-6.2, 6.12, 32.66], [-4.19, 6.88, 32.36], [-4.17, 6.9, 30.14], [-6.2, 6.12, 30.41], [-6.2, 6.14, 28.21], [-4.16, 6.77, 27.92], [-2.81, 9.54, 39.12], [-4.84, 8.86, 39.5], [-4.82, 8.87, 37.18], [-2.79, 9.55, 36.9], [-2.81, 9.55, 34.63], [-4.84, 8.87, 34.93], [-4.84, 8.92, 32.66], [-2.78, 9.52, 32.32], [-2.79, 9.52, 30.06], [-4.85, 8.94, 30.41], [-4.83, 8.8, 28.09], [-2.84, 9.59, 27.81], [-5.52, 4.12, 39.12], [-3.49, 11.57, 39.5], [-3.47, 11.58, 37.18], [-5.5, 4.13, 36.9], [-5.52, 4.13, 34.63], [-3.49, 11.58, 34.93], [-3.47, 11.55, 32.66], [-5.51, 4.1, 32.33], [-5.49, 4.08, 30.09], [-3.45, 11.55, 30.38], [-3.55, 11.61, 28.03], [-5.57, 4.13, 27.83], [-1.45, 5.47, 39.12], [-3.49, 4.8, 39.5], [-3.47, 4.81, 37.18], [-1.44, 5.49, 36.9], [-1.45, 5.48, 34.63], [-3.49, 4.8, 34.93], [-3.5, 4.84, 32.66], [-1.44, 5.45, 32.35], [-1.46, 5.43, 30.12], [-3.51, 4.86, 30.41], [-3.5, 4.76, 27.98], [-1.46, 5.51, 27.89], [-0.1, 8.18, 39.12], [-2.13, 7.51, 39.5], [-2.11, 7.52, 37.18], [-0.08, 8.2, 36.9], [-0.1, 8.19, 34.63], [-2.13, 7.51, 34.93], [-2.13, 7.49, 32.66], [-0.11, 8.17, 32.34], [-0.12, 8.19, 30.1], [-2.12, 7.47, 30.4], [-2.14, 7.53, 27.94], [-0.07, 8.16, 27.85], [-2.81, 2.76, 39.12], [-0.78, 10.22, 39.5], [-0.76, 10.23, 37.18], [-2.79, 2.78, 36.9], [-2.81, 2.77, 34.63], [-0.78, 10.22, 34.93], [-0.76, 10.21, 32.66], [-2.82, 2.82, 32.34], [-2.8, 2.82, 30.09], [-0.75, 10.2, 30.39], [-0.78, 10.21, 27.88], [-2.78, 2.72, 27.86], [1.26, 4.12, 39.12], [-0.78, 3.44, 39.5], [-0.76, 3.46, 37.18], [1.27, 4.13, 36.9], [1.26, 4.13, 34.63], [-0.78, 3.45, 34.93], [-0.76, 3.42, 32.66], [1.28, 4.11, 32.35], [1.28, 4.11, 30.14], [-0.74, 3.41, 30.41], [-0.78, 3.49, 28.07], [1.26, 4.11, 27.9], [2.61, 6.83, 39.12], [0.58, 6.15, 39.5], [0.6, 6.16, 37.18], [2.63, 6.84, 36.9], [2.61, 6.84, 34.63], [0.58, 6.16, 34.93], [0.59, 6.15, 32.66], [2.6, 6.89, 32.33], [2.63, 6.89, 30.1], [0.59, 6.15, 30.4], [0.58, 6.14, 28.19], [2.58, 6.75, 27.84], [-0.1, 1.41, 39.12], [1.93, 8.86, 39.5], [1.95, 8.87, 37.18], [-0.08, 1.42, 36.9], [-0.1, 1.42, 34.63], [1.93, 8.87, 34.93], [1.9, 8.9, 32.66], [-0.11, 1.37, 32.34], [-0.13, 1.38, 30.11], [1.89, 8.9, 30.41], [1.97, 8.82, 28.08], [-0.08, 1.48, 27.86]], "relaxed_positions_A": [[-4.08, 4.07, 6.58], [-4.07, 4.06, 8.46], [-4.07, 6.09, 8.45], [-2.04, 4.06, 8.45], [-0.0, 8.13, 10.35], [-2.03, 6.1, 10.48], [-2.03, 6.1, 12.38], [-2.03, 4.06, 12.38], [-4.06, 6.1, 12.38], [-2.03, 6.1, 14.28], [-4.06, 4.06, 14.28], [-4.06, 4.06, 16.18], [-4.06, 6.1, 16.18], [-2.03, 4.06, 16.18], [0.0, 8.13, 18.08], [-2.03, 6.1, 18.08], [-2.03, 6.1, 19.98], [-2.03, 4.06, 19.98], [-4.06, 6.1, 19.98], [-2.01, 6.23, 21.91], [-4.04, 4.27, 21.87], [-4.62, 4.34, 23.75], [-4.12, 6.56, 24.04], [-2.41, 3.72, 23.89], [-2.06, 7.43, 25.91], [-4.08, 8.13, 6.58], [-4.07, 8.13, 8.46], [-4.07, 10.16, 8.45], [-2.04, 8.13, 8.45], [-4.07, 4.07, 10.35], [-2.03, 10.16, 10.48], [-2.03, 10.16, 12.38], [-2.03, 8.13, 12.38], [-4.06, 10.16, 12.38], [-2.03, 10.16, 14.28], [-4.06, 8.13, 14.28], [-4.06, 8.13, 16.18], [-4.06, 10.16, 16.18], [-2.03, 8.13, 16.18], [-4.06, 4.06, 18.08], [-2.03, 10.16, 18.08], [-2.03, 10.16, 19.98], [-2.03, 8.13, 19.98], [-4.06, 10.16, 19.98], [-1.94, 10.11, 21.88], [-4.34, 8.32, 22.04], [-4.62, 8.47, 23.92], [2.54, 6.19, 24.41], [-3.02, 9.48, 24.21], [-3.41, 4.78, 25.92], [4.05, 8.13, 6.58], [4.06, 8.13, 8.46], [-0.0, 2.03, 8.45], [-6.1, 4.06, 8.45], [-4.07, 8.13, 10.35], [-6.1, 6.1, 10.48], [-6.1, 6.1, 12.38], [-6.1, 4.06, 12.38], [0.0, 2.03, 12.38], [-6.1, 6.1, 14.28], [-8.13, 4.06, 14.28], [0.0, 0.0, 16.18], [0.0, 2.03, 16.18], [-6.1, 4.06, 16.18], [-4.06, 8.13, 18.08], [-6.1, 6.1, 18.08], [-6.1, 6.1, 19.98], [-6.1, 4.06, 19.98], [0.0, 2.03, 19.98], [-6.15, 6.06, 21.89], [-3.88, 11.78, 22.78], [3.19, 8.1, 24.31], [-0.21, 1.87, 24.05], [-3.56, 11.74, 25.73], [-4.8, 8.47, 25.92], [-0.01, 4.07, 6.58], [-0.0, 4.06, 8.46], [-0.0, 6.09, 8.45], [2.03, 4.06, 8.45], [-0.0, 0.0, 10.35], [2.03, 6.1, 10.48], [2.03, 6.1, 12.38], [2.03, 4.06, 12.38], [0.0, 6.1, 12.38], [2.03, 6.1, 14.28], [0.0, 4.06, 14.28], [0.0, 4.06, 16.18], [0.0, 6.1, 16.18], [2.03, 4.06, 16.18], [4.06, 8.13, 18.08], [2.03, 6.1, 18.08], [2.03, 6.1, 19.98], [2.03, 4.06, 19.98], [0.0, 6.1, 19.98], [1.97, 6.11, 21.88], [-0.12, 4.05, 22.01], [-0.47, 3.89, 23.87], [-0.29, 5.8, 24.25], [1.58, 3.77, 24.1], [2.17, 8.83, 25.88], [-0.01, 8.13, 6.58], [-0.0, 8.13, 8.46], [-0.0, 10.16, 8.45], [2.03, 8.13, 8.45], [-0.0, 4.07, 10.35], [-2.03, 2.03, 10.48], [-2.03, 2.03, 12.38], [2.03, 8.13, 12.38], [-4.06, 2.03, 12.38], [-2.03, 2.03, 14.28], [0.0, 8.13, 14.28], [0.0, 8.13, 16.18], [-4.06, 2.03, 16.18], [2.03, 8.13, 16.18], [0.0, 4.06, 18.08], [-2.03, 2.03, 18.08], [-2.03, 2.03, 19.98], [2.03, 8.13, 19.98], [-4.06, 2.03, 19.98], [-1.94, 2.0, 21.87], [-0.05, 8.09, 21.58], [-0.81, 8.04, 23.39], [-0.62, 10.19, 25.86], [1.42, 8.41, 23.59], [-0.56, 3.56, 25.85], [-4.09, 6.8, 39.04], [-6.12, 6.13, 39.42], [-6.1, 6.14, 37.1], [-4.07, 6.82, 36.82], [-4.08, 6.81, 34.56], [-6.12, 6.14, 34.85], [-6.1, 6.12, 32.61], [-4.07, 6.8, 32.27], [-4.05, 6.82, 29.97], [-6.1, 6.11, 30.29], [-6.09, 6.1, 28.09], [-4.08, 6.77, 27.78], [-2.73, 9.51, 39.04], [-4.76, 8.84, 39.42], [-4.75, 8.85, 37.1], [-2.71, 9.53, 36.82], [-2.73, 9.52, 34.56], [-4.76, 8.85, 34.85], [-4.74, 8.84, 32.6], [-2.71, 9.51, 32.24], [-2.71, 9.51, 29.91], [-4.74, 8.84, 30.3], [-4.73, 8.79, 27.99], [-2.73, 9.52, 27.69], [-5.44, 4.1, 39.04], [-3.41, 11.55, 39.42], [-3.39, 11.56, 37.1], [-5.42, 4.11, 36.82], [-5.44, 4.1, 34.56], [-3.41, 11.56, 34.85], [-3.39, 11.54, 32.6], [-5.43, 4.09, 32.25], [-5.4, 4.06, 29.93], [-3.38, 11.54, 30.27], [-3.41, 11.55, 27.94], [-5.45, 4.1, 27.7], [-1.38, 5.45, 39.04], [-3.41, 4.77, 39.42], [-3.39, 4.79, 37.1], [-1.36, 5.47, 36.82], [-1.38, 5.46, 34.56], [-3.41, 4.78, 34.85], [-3.4, 4.77, 32.59], [-1.36, 5.45, 32.26], [-1.38, 5.43, 29.95], [-3.4, 4.77, 30.3], [-3.39, 4.76, 27.88], [-1.34, 5.45, 27.75], [-0.02, 8.16, 39.04], [-2.05, 7.48, 39.42], [-2.04, 7.5, 37.1], [-0.0, 8.18, 36.82], [-0.02, 8.17, 34.56], [-2.05, 7.49, 34.85], [-2.04, 7.48, 32.59], [-0.01, 8.16, 32.25], [-0.03, 8.18, 29.93], [-2.03, 7.47, 30.3], [-2.03, 7.47, 27.83], [0.02, 8.14, 27.7], [-2.73, 2.74, 39.04], [-0.7, 10.19, 39.42], [-0.68, 10.21, 37.1], [-2.71, 2.76, 36.82], [-2.73, 2.75, 34.56], [-0.7, 10.2, 34.85], [-0.69, 10.19, 32.59], [-2.72, 2.74, 32.25], [-2.72, 2.74, 29.93], [-0.68, 10.19, 30.29], [-0.68, 10.18, 27.79], [-2.69, 2.73, 27.73], [1.33, 4.1, 39.04], [-0.7, 3.42, 39.42], [-0.68, 3.43, 37.1], [1.35, 4.11, 36.82], [1.33, 4.1, 34.56], [-0.7, 3.43, 34.85], [-0.69, 3.41, 32.6], [1.35, 4.09, 32.27], [1.34, 4.09, 29.99], [-0.69, 3.4, 30.3], [-0.68, 3.43, 27.99], [1.36, 4.09, 27.79], [2.69, 6.8, 39.04], [0.66, 6.13, 39.42], [0.67, 6.14, 37.1], [2.71, 6.82, 36.82], [2.69, 6.81, 34.56], [0.66, 6.14, 34.85], [0.67, 6.13, 32.61], [2.71, 6.8, 32.25], [2.72, 6.8, 29.94], [0.67, 6.13, 30.28], [0.67, 6.14, 28.08], [2.69, 6.77, 27.72], [-0.02, 1.39, 39.04], [2.01, 8.84, 39.42], [2.03, 8.85, 37.1], [-0.0, 1.4, 36.82], [-0.02, 1.39, 34.56], [2.01, 8.85, 34.85], [2.02, 8.83, 32.59], [-0.01, 1.38, 32.26], [-0.02, 1.38, 29.95], [2.02, 8.83, 30.3], [2.04, 8.83, 27.98], [0.02, 1.4, 27.75]], "largest_force_eV_per_A": 0.18}, "notes_on_the_results": {"warnings": ["The Fermi level has reached r²SCAN's own conduction band, whose carriers hold it back, so the barriers are less sure. The edges are read just behind the relaxed atoms.", "A negative barrier's size isn't reliable, since the edges were corrected after the charge had settled, and the k-mesh misses the band's extremum. It means that there is little or no barrier, and that the other is about the gap.", "The joined cell has rearranged, moving an atom of F in SnF₄ by 2.5 Å, and another search could end elsewhere.", "The crystals have begun to react or mix, and the values include that. These atoms have lost at least half of their shortest bonds to their own crystal, and are bonded to the other: 4 F of SnF₄ (from Sn to Ta)."]}, "run_times": ["structure search with the learned potential PET-MAD and D3 (233 atoms): 1,034 s on 16 vCPUs (AMD EPYC).", "r²SCAN+rVV10 potentials and edges of a bulk crystal in our DFT code (5 atoms): 5 s on 16 vCPUs (AMD EPYC).", "HSE06 band edges of a bulk crystal in our DFT code (5 atoms): 6 s on 16 vCPUs (AMD EPYC).", "r²SCAN+rVV10 relaxation of a slab in our DFT code, 4 runs (108 to 233 atoms): 108 to 2,003 s each on 16 vCPUs (AMD EPYC).", "r²SCAN+rVV10 single point of a slab in our DFT code (233 atoms): 378 s on 60 vCPUs (Intel Xeon).", "r²SCAN+rVV10 single point of a slab in our DFT code, 2 runs (108 to 125 atoms): 140 to 235 s each on 16 vCPUs (AMD EPYC)."]}